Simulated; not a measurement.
{"material": "Fm-3m Na₂Te(110) on R-3m KPrS₂(10-14)", "family": "junctions of semiconductors and insulators", "design": {"substrate": "KPrS2", "film": "Na2Te", "fit": 1}, "method": "One abrupt interface between two stoichiometric slabs in vacuum, at 0 K, with the film strained to the substrate. Indices are on the axes of each space group's standard setting. Each crystal was relaxed beforehand in r²SCAN+rVV10 in VASP. The learned potential PET-MAD ranked its faces and endings, and with D3 chose the arrangement, and but for magnetic metals and some other magnets set the film's thinning and inner displacements and each slab's far face, which DFT holds as they are. r²SCAN+rVV10 in our DFT code (PAW, 480 eV, dipole correction) relaxed up to 6 Å on each side of the interface, and the same atoms of each slab alone, for up to three pairs of endings. The values are those of the pair with the highest work of separation less the cost of its two cuts, which is the potential's less what the bare slabs gain in DFT. Band edges are those of the unstrained bulk crystals in HSE06, plus any spin–orbit shift from r²SCAN in VASP, lined up by the atoms' potentials in each slab's middle, and followed to the interface along any field there.", "check_against_measurements": {"summary": "The valence offsets were compared with published measurements on 103 pairs, whatever face was measured, and the conduction offsets on 40, many of them derived from measured gaps. They were 0.91 and 0.93 eV off (root mean square). Half of the valence offsets were within 0.38 eV, but 19 missed by over 1 eV, and the worst by 3.9 eV. Sorted afterwards, those with a face that is said to be made neutral by a partly filled plane, or with a warning of a field, did no better than predicting no change, and those with a gap of over 6 eV were about 1.2 eV off. The work and the dipole are unchecked. About a fifth of the library was added after this comparison: most of its magnets, ordered alloys and semimetals, every crystal of over 24 atoms, and those with Pr, Nd or a noble gas.", "properties": {"valence offset": {"bar": "missed, with a mean error in a change of 0.92 eV, against a bar of 0.35 and 1.76 for predicting no change", "least_change_taken_as_resolved": "0.95 eV"}, "conduction offset": {"bar": "missed, with a mean error in a change of 0.70 eV, against a bar of 0.35 and 1.42 for predicting no change", "least_change_taken_as_resolved": "0.95 eV"}}}, "known_limit": "Our DFT code often warns that a k-mesh, which is shifted off Γ, lacks the crystal's symmetry. For 107 bulk crystals with that warning, the HSE06 gaps were within 0.1 eV of VASP's. Its effect on the slabs is untested.", "warnings": ["The 4f electrons of Pr are held in the core, as for a trivalent atom, by pslibrary's PAW files with an added f projector that was set by agreement with VASP.", "In real KPrS₂, 4f levels can lie inside this gap, which may then be narrower, and neither code has them.", "Nothing tests how far the two crystals would react in time, or whether this interface could be grown. Other faces, endings or oxygen contents can give very different values."], "caution": "Some of these results are doubtful; see the notes after them.", "substrate": {"formula": "KPrS2", "space_group": "R-3m", "lattice_lengths_A": [4.207, 4.207, 21.896], "face": "(10-14)", "cells_in_the_ending": 1, "outer_planes_before_relaxing": "KPrS, S at 0.3 Å", "on_the_relaxed_bare_face": "each element's outermost atom lies at a depth of 0.0 Å for S, 0.0 Å for K and 0.3 Å for Pr", "hse06_gap_eV": 3.08, "r2scan_rvv10_gap_without_spin_orbit_coupling_eV": 2.54, "spin_orbit_coupling_included": true, "bare_ionisation_energy_eV": 5.39, "bare_electron_affinity_eV": 2.32}, "film": {"formula": "Na2Te", "space_group": "Fm-3m", "lattice_lengths_A": [7.223, 7.223, 7.223], "face": "(110)", "cells_in_the_ending": 1, "outer_planes_before_relaxing": "Na₂Te, Na₂Te at 2.6 Å", "on_the_relaxed_bare_face": "each element's outermost atom lies at a depth of 0.0 Å for Te and 0.1 Å for Na", "note": "The lattice lengths are the unstrained crystal's, and the bare levels the strained film's.", "hse06_gap_eV": 2.72, "r2scan_rvv10_gap_without_spin_orbit_coupling_eV": 2.66, "spin_orbit_coupling_included": true, "bare_ionisation_energy_eV": 5.1, "bare_electron_affinity_eV": 2.38}, "fit": "3 cells of Na₂Te(110) on 3 of KPrS₂(10-14), with [1-1-2] along [20-2-1], in 110.7 Å² and 144 atoms; the film is strained by +0.9% and −0.9% in the plane and +0.1% along its normal", "values": {"valence_offset_eV": 0.49, "conduction_offset_eV": 0.13, "work_of_separation_J_per_m2": 0.38, "shortest_distance_across_A": 2.76, "interface_dipole_eV": 0.2, "alignment": "between types I and II, as the two conduction edges are nearly level"}, "standard_errors": {}, "definitions": {"valence_offset_eV": "The film's valence edge less the substrate's.", "conduction_offset_eV": "The film's conduction edge less the substrate's.", "work_of_separation_J_per_m2": "The energy to part the interface into two relaxed slabs, with the film still strained.", "shortest_distance_across_A": "The shortest distance between an atom of the substrate and one of the film.", "interface_dipole_eV": "How far joining raises the film's levels against the substrate's, from where a common vacuum level puts them."}, "search": ["the learned potential PET-MAD, with D3's dispersion, relaxed 32 placings, and has a work of separation of 0.41 J/m² for this one", "KPrS₂ ends, before relaxing and in one cell of its face, in KPrS, S at 0.3 Å", "Na₂Te ends, before relaxing and in one cell of its face, in Na₂Te, Na₂Te at 2.6 Å", "the potential has no spin, and was given La in place of Pr"], "other_endings": [], "bonding": "shortest distance across 2.76 Å (Na–S, the film's atom first); contacts within 1.17 times their covalent radii and 0.7 Å of both atoms' shortest: Na–S 2.7 per nm² at 2.76–3.02 Å, Te–Pr 1.8 per nm² at 3.24–3.42 Å, Te–K 0.9 per nm² at 3.36 Å, Na–K 0.9 per nm² at 3.76 Å, Na–Pr 0.9 per nm² at 3.77 Å", "structure": {"cell_A": [[0.0, 8.768, 0.0], [-12.622, 0.0, 0.0], [0.0, 0.0, 50.4]], "symbols": "S K Pr S S K Pr S S K Pr S S K Pr S S K Pr S S K Pr S S K Pr S S K Pr S S K Pr S S K Pr S S K Pr S S K Pr S S K Pr S S K Pr S S K Pr S S K Pr S S K Pr S S K Pr S Na Na Te Na Na Te Na Na Te Na Na Te Na Na Te Na Na Te Na Na Te Na Na Te Na Na Te Na Na Te Na Na Te Na Na Te Na Na Te Na Na Te Na Na Te Na Na Te Na Na Te Na Na Te Na Na Te Na Na Te Na Na Te Na Na Te Na Na Te Na Na Te", "substrate_atoms": 72, "positions_from_the_learned_potential_A": [[-4.21, 1.02, 7.05], [-6.31, 7.36, 7.12], [-6.31, 2.86, 7.3], [-8.41, 4.88, 7.34], [-6.31, 3.03, 10.11], [-4.21, 0.63, 10.22], [-4.21, 5.05, 10.21], [-6.32, 7.01, 10.37], [-4.21, 5.13, 13.13], [-6.31, 2.71, 13.29], [-6.31, 7.09, 13.29], [-8.41, 0.29, 13.44], [-6.31, 7.15, 16.17], [-4.21, 4.73, 16.32], [-4.21, 0.35, 16.32], [-6.31, 2.31, 16.47], [-4.22, 0.44, 19.26], [-6.27, 6.8, 19.4], [-6.33, 2.43, 19.43], [-8.41, 4.43, 19.53], [-6.46, 2.55, 22.35], [-8.43, 0.07, 22.38], [-8.43, 4.71, 22.46], [-6.16, 6.48, 22.55], [-12.62, 1.02, 7.05], [-2.1, 7.36, 7.12], [-2.1, 2.86, 7.3], [-4.21, 4.88, 7.34], [-2.1, 3.03, 10.11], [-0.0, 0.63, 10.22], [-0.0, 5.05, 10.21], [-2.11, 7.01, 10.37], [-0.0, 5.13, 13.13], [-2.1, 2.71, 13.29], [-2.1, 7.09, 13.29], [-4.21, 0.29, 13.44], [-2.1, 7.15, 16.17], [-0.0, 4.73, 16.32], [-0.0, 0.35, 16.32], [-2.1, 2.31, 16.47], [-12.6, 0.44, 19.22], [-2.15, 6.82, 19.42], [-2.12, 2.38, 19.37], [-4.2, 4.36, 19.55], [-1.99, 2.52, 22.25], [-4.15, 0.18, 22.57], [-4.2, 4.44, 22.48], [-2.11, 6.37, 22.68], [-8.41, 1.02, 7.05], [-10.52, 7.36, 7.12], [-10.52, 2.86, 7.3], [-0.0, 4.88, 7.34], [-10.52, 3.03, 10.11], [-8.42, 0.63, 10.22], [-8.42, 5.05, 10.21], [-10.52, 7.01, 10.37], [-8.41, 5.13, 13.13], [-10.52, 2.71, 13.29], [-10.52, 7.09, 13.29], [-12.62, 0.29, 13.44], [-10.52, 7.15, 16.17], [-8.41, 4.73, 16.32], [-8.41, 0.35, 16.32], [-10.52, 2.31, 16.47], [-8.41, 0.43, 19.23], [-10.5, 6.82, 19.33], [-10.48, 2.41, 19.4], [-0.01, 4.41, 19.39], [-10.5, 2.64, 22.28], [-12.6, 0.11, 22.45], [-12.62, 4.57, 22.13], [-10.62, 6.47, 22.48], [-9.52, 4.28, 43.28], [-11.38, 1.62, 43.28], [-12.55, 4.41, 43.35], [-0.98, 2.97, 40.84], [-11.5, 5.86, 40.84], [-12.55, 0.03, 40.91], [-9.4, 4.42, 38.3], [-11.5, 1.49, 38.3], [-12.55, 4.42, 38.3], [-0.98, 2.96, 35.74], [-11.5, 5.87, 35.74], [-12.55, 0.03, 35.74], [-9.4, 4.42, 33.18], [-11.5, 1.49, 33.18], [-12.55, 4.42, 33.18], [-0.98, 2.96, 30.62], [-11.5, 5.87, 30.62], [-12.55, 0.03, 30.62], [-9.5, 4.31, 28.16], [-11.55, 1.52, 28.07], [-0.04, 4.4, 27.87], [-1.44, 2.39, 25.46], [-11.36, 5.9, 25.39], [-12.6, 8.62, 25.77], [-1.1, 7.2, 43.28], [-2.96, 4.55, 43.28], [-4.13, 7.33, 43.35], [-5.19, 5.89, 40.84], [-3.09, 0.01, 40.84], [-4.14, 2.96, 40.91], [-0.98, 7.34, 38.3], [-3.08, 4.41, 38.3], [-4.14, 7.34, 38.3], [-5.19, 5.88, 35.74], [-3.08, 0.03, 35.74], [-4.14, 2.95, 35.74], [-0.98, 7.34, 33.18], [-3.08, 4.41, 33.18], [-4.14, 7.34, 33.18], [-5.19, 5.88, 30.62], [-3.08, 0.03, 30.62], [-4.14, 2.95, 30.62], [-1.0, 7.35, 28.26], [-3.1, 4.52, 28.23], [-4.13, 7.4, 27.98], [-5.6, 6.31, 25.37], [-2.23, 6.46, 25.46], [-4.16, 3.58, 25.59], [-5.31, 1.35, 43.28], [-7.17, 7.47, 43.28], [-8.34, 1.49, 43.35], [-9.39, 0.05, 40.84], [-7.3, 2.93, 40.84], [-8.34, 5.88, 40.91], [-5.19, 1.49, 38.3], [-7.29, 7.34, 38.3], [-8.34, 1.49, 38.3], [-9.4, 0.03, 35.74], [-7.29, 2.95, 35.74], [-8.34, 5.88, 35.74], [-5.19, 1.49, 33.18], [-7.29, 7.34, 33.18], [-8.34, 1.49, 33.18], [-9.4, 0.03, 30.62], [-7.29, 2.95, 30.62], [-8.34, 5.88, 30.62], [-5.02, 1.57, 27.93], [-7.23, 7.28, 28.16], [-8.26, 1.45, 28.0], [-9.64, 8.46, 25.96], [-7.09, 2.9, 25.48], [-8.44, 5.65, 25.72]], "relaxed_positions_A": [[-4.21, 1.02, 7.05], [-6.31, 7.36, 7.12], [-6.31, 2.86, 7.3], [-8.41, 4.88, 7.34], [-6.31, 3.03, 10.11], [-4.21, 0.63, 10.22], [-4.21, 5.05, 10.21], [-6.32, 7.01, 10.37], [-4.21, 5.13, 13.13], [-6.31, 2.71, 13.29], [-6.31, 7.09, 13.29], [-8.41, 0.29, 13.44], [-6.31, 7.15, 16.17], [-4.21, 4.73, 16.32], [-4.21, 0.35, 16.32], [-6.31, 2.31, 16.47], [-4.23, 0.42, 19.23], [-6.27, 6.77, 19.37], [-6.33, 2.4, 19.41], [-8.41, 4.39, 19.51], [-6.46, 2.51, 22.31], [-8.43, 0.03, 22.36], [-8.44, 4.65, 22.38], [-6.16, 6.42, 22.5], [-12.62, 1.02, 7.05], [-2.1, 7.36, 7.12], [-2.1, 2.86, 7.3], [-4.21, 4.88, 7.34], [-2.1, 3.03, 10.11], [-0.0, 0.63, 10.22], [-0.0, 5.05, 10.21], [-2.11, 7.01, 10.37], [0.0, 5.13, 13.13], [-2.1, 2.71, 13.29], [-2.1, 7.09, 13.29], [-4.21, 0.29, 13.44], [-2.1, 7.15, 16.17], [0.0, 4.73, 16.32], [0.0, 0.35, 16.32], [-2.1, 2.31, 16.47], [-12.6, 0.42, 19.19], [-2.15, 6.8, 19.4], [-2.13, 2.34, 19.35], [-4.2, 4.31, 19.53], [-1.99, 2.47, 22.21], [-4.16, 0.13, 22.53], [-4.19, 4.39, 22.42], [-2.1, 6.3, 22.65], [-8.41, 1.02, 7.05], [-10.52, 7.36, 7.12], [-10.52, 2.86, 7.3], [-0.0, 4.88, 7.34], [-10.52, 3.03, 10.11], [-8.42, 0.63, 10.22], [-8.42, 5.05, 10.21], [-10.52, 7.01, 10.37], [-8.41, 5.13, 13.13], [-10.52, 2.71, 13.29], [-10.52, 7.09, 13.29], [-12.62, 0.29, 13.44], [-10.52, 7.15, 16.17], [-8.41, 4.73, 16.32], [-8.41, 0.35, 16.32], [-10.52, 2.31, 16.47], [-8.41, 0.42, 19.21], [-10.51, 6.8, 19.3], [-10.48, 2.37, 19.37], [-0.01, 4.36, 19.36], [-10.5, 2.59, 22.24], [-12.6, 0.06, 22.4], [-12.62, 4.5, 22.05], [-10.63, 6.41, 22.42], [-9.52, 4.27, 43.28], [-11.38, 1.62, 43.28], [-12.55, 4.41, 43.35], [-0.98, 2.97, 40.84], [-11.51, 5.85, 40.84], [-12.56, 0.03, 40.91], [-9.4, 4.41, 38.3], [-11.5, 1.49, 38.3], [-12.56, 4.41, 38.3], [-0.99, 2.95, 35.74], [-11.5, 5.87, 35.74], [-12.56, 0.03, 35.74], [-9.4, 4.41, 33.18], [-11.5, 1.49, 33.18], [-12.56, 4.41, 33.18], [-0.99, 2.95, 30.63], [-11.5, 5.87, 30.62], [-12.56, 0.03, 30.62], [-9.5, 4.31, 28.13], [-11.55, 1.51, 28.05], [-0.03, 4.4, 27.9], [-1.44, 2.38, 25.33], [-11.38, 5.88, 25.3], [-12.59, 8.62, 25.75], [-1.1, 7.19, 43.28], [-2.97, 4.54, 43.28], [-4.14, 7.33, 43.35], [-5.19, 5.89, 40.84], [-3.09, 0.01, 40.84], [-4.14, 2.95, 40.91], [-0.99, 7.34, 38.3], [-3.09, 4.41, 38.3], [-4.14, 7.33, 38.3], [-5.2, 5.87, 35.74], [-3.09, 0.03, 35.74], [-4.14, 2.95, 35.74], [-0.99, 7.34, 33.18], [-3.09, 4.41, 33.18], [-4.14, 7.33, 33.18], [-5.2, 5.87, 30.63], [-3.09, 0.03, 30.62], [-4.14, 2.95, 30.62], [-1.0, 7.35, 28.24], [-3.11, 4.51, 28.2], [-4.13, 7.4, 27.97], [-5.61, 6.29, 25.3], [-2.23, 6.45, 25.4], [-4.15, 3.56, 25.54], [-5.31, 1.35, 43.28], [-7.18, 7.47, 43.28], [-8.35, 1.49, 43.35], [-9.4, 0.04, 40.84], [-7.3, 2.93, 40.84], [-8.35, 5.88, 40.91], [-5.2, 1.49, 38.3], [-7.29, 7.33, 38.3], [-8.35, 1.49, 38.3], [-9.4, 0.03, 35.74], [-7.29, 2.95, 35.74], [-8.35, 5.87, 35.74], [-5.2, 1.49, 33.18], [-7.29, 7.33, 33.18], [-8.35, 1.49, 33.18], [-9.4, 0.03, 30.63], [-7.29, 2.95, 30.62], [-8.35, 5.87, 30.62], [-5.03, 1.57, 27.91], [-7.23, 7.24, 28.12], [-8.27, 1.43, 28.0], [-9.62, 8.46, 25.91], [-7.08, 2.88, 25.41], [-8.45, 5.62, 25.66]], "largest_force_eV_per_A": 0.037}, "notes_on_the_results": {"warnings": ["The joined cell has rearranged, moving an atom of Na in Na₂Te by 2.5 Å, and another search could end elsewhere."]}, "run_times": ["structure search with the learned potential PET-MAD and D3 (144 atoms): 196 s on 16 vCPUs (Intel Xeon).", "r²SCAN+rVV10 potentials and edges of a bulk crystal in our DFT code, 2 runs (3 to 4 atoms): 5 s each on 16 vCPUs (AMD EPYC).", "HSE06 band edges of a bulk crystal in our DFT code (4 atoms): 12 s on 16 vCPUs (AMD EPYC).", "HSE06 band edges of a bulk crystal in our DFT code (3 atoms): 6 s on 16 vCPUs (AMD EPYC).", "r²SCAN+rVV10 relaxation of a slab in our DFT code, 3 runs (72 to 144 atoms): 29 to 414 s each on 16 vCPUs (AMD EPYC, Intel Xeon).", "r²SCAN+rVV10 single point of a slab in our DFT code, 3 runs (72 to 144 atoms): 30 to 179 s each on 16 vCPUs (AMD EPYC)."]}